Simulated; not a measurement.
{"formula": "Sr11CaSb9", "space_group": "Iba2", "property": "Bader charges", "method": {"name": "r²SCAN+rVV10, with Bader's analysis of the density", "program": "our DFT code", "known_error": "In our tests on over 100 crystals, our DFT code's and VASP's mean charges of an element differed by 0.01 e in the median, and by about 0.3 e at most, in perchlorates, where our DFT code's match a calculation with all the electrons."}, "notes": ["Sites are numbered by element in the order of the structure's list, and are given only where an element's atoms differ by 0.05 e or more.", "A Bader charge is not an oxidation state: in a salt it's usually smaller, and in an alloy it also counts how the atoms share the space.", "Our own script averages the atoms' charges, and gives any maximum of the density on a bond between two like atoms of a non-metal or metalloid to those atoms.", "Electrons between the atoms, as in an electride, count as an atom's unless the density has a maximum there.", "The values leave out spin–orbit coupling."], "values": {"mean_charges_e": {"Sr": 1.38, "Ca": 1.34, "Sb": -1.83}, "charges_of_unlike_sites_e": {"Sb1": -2.0, "Sb2": -1.43, "Sb3": -2.0, "Sb4": -1.94, "Sb5": -1.87}, "mean_basin_volumes_Å3": {"Sr": 21.7, "Ca": 16.3, "Sb": 52.8}}, "structure": {"cell": {"a": 12.53, "b": 13.341, "c": 17.479}, "sites": [["Sr", "4a", 0, 0, 0], ["Sr", "8c", 0.0784, 0.2782, 0.0028], ["Sr", "8c", 0.0861, 0.2767, 0.6853], ["Sr", "8c", 0.1681, 0.1833, 0.3439], ["Sr", "8c", 0.1835, 0.4434, 0.4741], ["Sr", "8c", 0.1853, 0.4422, 0.2141], ["Ca", "4a", 0, 0, 0.2292], ["Sb", "4b", 0, 0.5, 0.095], ["Sb", "8c", 0.0324, 0.3969, 0.8431], ["Sb", "8c", 0.1308, 0.1216, 0.8477], ["Sb", "8c", 0.1579, 0.1492, 0.155], ["Sb", "8c", 0.1719, 0.1697, 0.5294]], "relaxed_in": "r²SCAN+rVV10", "starting_structure": "a guess, made by putting other elements into another crystal's structure, and relaxing or resizing it with learned potentials"}, "ground_state": {"method": "r²SCAN+rVV10", "program": "our DFT code", "energy_above_hull_meV_per_atom": 13, "magnetic_order": "none"}, "notes_on_the_results": {"notes": ["The remaining notes are on the crystal's structure and ground state.", "The ground state's Fermi level lies about 0.3 eV below a gap of about 1.1 eV, with 2 holes between them for every 42 atoms."]}, "run_times": {"this_property": ["Our DFT code, r²SCAN+rVV10 single point with Bader charges (42 atoms, 72 k-points): 88 s on 16 vCPUs (AMD EPYC)."]}}